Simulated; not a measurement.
{"material": "F-43m SiC(110) on Fm-3m KBr(110)", "family": "junctions of semiconductors and insulators", "design": {"substrate": "KBr", "film": "SiC", "fit": 1}, "method": "One abrupt interface between two stoichiometric slabs in vacuum, at 0 K, with the film strained to the substrate. Indices are on the axes of each space group's standard setting. Each crystal was relaxed beforehand in r²SCAN+rVV10 in VASP. The learned potential PET-MAD ranked its faces and endings, and with D3 chose the arrangement, and but for magnetic metals and some other magnets set the film's thinning and inner displacements and each slab's far face, which DFT holds as they are. r²SCAN+rVV10 in our DFT code (PAW, 480 eV, dipole correction) relaxed up to 6 Å on each side of the interface, and the same atoms of each slab alone, for up to three pairs of endings. The values are those of the pair with the highest work of separation less the cost of its two cuts, which is the potential's less what the bare slabs gain in DFT. Band edges are those of the unstrained bulk crystals in HSE06, plus any spin–orbit shift from r²SCAN in VASP, lined up by the atoms' potentials in each slab's middle, and followed to the interface along any field there.", "check_against_measurements": {"summary": "The valence offsets were compared with published measurements on 103 pairs, whatever face was measured, and the conduction offsets on 40, many of them derived from measured gaps. They were 0.91 and 0.93 eV off (root mean square). Half of the valence offsets were within 0.38 eV, but 19 missed by over 1 eV, and the worst by 3.9 eV. Sorted afterwards, those with a face that is said to be made neutral by a partly filled plane, or with a warning of a field, did no better than predicting no change, and those with a gap of over 6 eV were about 1.2 eV off. The work and the dipole are unchecked. About a fifth of the library was added after this comparison: most of its magnets, ordered alloys and semimetals, every crystal of over 24 atoms, and those with Pr, Nd or a noble gas.", "properties": {"valence offset": {"bar": "missed, with a mean error in a change of 0.92 eV, against a bar of 0.35 and 1.76 for predicting no change", "least_change_taken_as_resolved": "0.95 eV"}, "conduction offset": {"bar": "missed, with a mean error in a change of 0.70 eV, against a bar of 0.35 and 1.42 for predicting no change", "least_change_taken_as_resolved": "0.95 eV"}}}, "known_limit": "Our DFT code often warns that a k-mesh, which is shifted off Γ, lacks the crystal's symmetry. For 107 bulk crystals with that warning, the HSE06 gaps were within 0.1 eV of VASP's. Its effect on the slabs is untested.", "warnings": ["Nothing tests how far the two crystals would react in time, or whether this interface could be grown. Other faces, endings or oxygen contents can give very different values."], "caution": "Some of these results are doubtful; see the notes after them.", "substrate": {"formula": "KBr", "space_group": "Fm-3m", "lattice_lengths_A": [6.545, 6.545, 6.545], "face": "(110)", "cells_in_the_ending": 1, "outer_planes_before_relaxing": "KBr, KBr at 2.3 Å", "on_the_relaxed_bare_face": "each element's outermost atom lies at a depth of 0.0 Å for Br and 0.1 Å for K", "hse06_gap_eV": 5.52, "r2scan_rvv10_gap_without_spin_orbit_coupling_eV": 5.05, "spin_orbit_coupling_included": true, "bare_ionisation_energy_eV": 6.5, "bare_electron_affinity_eV": 0.98}, "film": {"formula": "SiC", "space_group": "F-43m", "lattice_lengths_A": [4.35, 4.35, 4.35], "face": "(110)", "cells_in_the_ending": 1, "outer_planes_before_relaxing": "SiC, SiC at 1.5 Å", "on_the_relaxed_bare_face": "each element's outermost atom lies at a depth of 0.0 Å for C and 0.2 Å for Si", "note": "The lattice lengths are the unstrained crystal's, and the bare levels the strained film's.", "hse06_gap_eV": 2.22, "r2scan_rvv10_gap_without_spin_orbit_coupling_eV": 1.68, "spin_orbit_coupling_included": false, "bare_ionisation_energy_eV": 6.73, "bare_electron_affinity_eV": 4.51}, "fit": "9 cells of SiC(110) on 4 of KBr(110), with [1-1-4] along [1-10], in 121.2 Å² and 280 atoms; the film is strained by +0.3% and +0.3% in the plane and +0.0% along its normal", "values": {"valence_offset_eV": 2.22, "conduction_offset_eV": -1.08, "work_of_separation_J_per_m2": 0.55, "shortest_distance_across_A": 2.46, "interface_dipole_eV": 2.45, "alignment": "straddling (type I), with the lower conduction edge in SiC and the higher valence edge in SiC"}, "standard_errors": {}, "definitions": {"valence_offset_eV": "The film's valence edge less the substrate's.", "conduction_offset_eV": "The film's conduction edge less the substrate's.", "work_of_separation_J_per_m2": "The energy to part the interface into two relaxed slabs, with the film still strained.", "shortest_distance_across_A": "The shortest distance between an atom of the substrate and one of the film.", "interface_dipole_eV": "How far joining raises the film's levels against the substrate's, from where a common vacuum level puts them."}, "search": ["the learned potential PET-MAD, with D3's dispersion, relaxed 32 placings, and has a work of separation of 0.63 J/m² for this one", "KBr ends, before relaxing and in one cell of its face, in KBr, KBr at 2.3 Å", "SiC ends, before relaxing and in one cell of its face, in SiC, SiC at 1.5 Å"], "other_endings": [], "bonding": "shortest distance across 2.46 Å (Si–Br, the film's atom first); contacts within 1.17 times their covalent radii and 0.7 Å of both atoms' shortest: Si–Br 3.3 per nm² at 2.46–2.54 Å, C–K 6.6 per nm² at 2.92–3.22 Å, Si–K 4.1 per nm² at 3.16–3.45 Å", "structure": {"cell_A": [[9.256, 0.0, 0.0], [0.0, 13.09, 0.0], [0.0, 0.0, 50.4]], "symbols": "K Br K Br K Br K Br K Br K Br K Br K Br K Br K Br K Br K Br K Br K Br K Br K Br K Br K Br K Br K Br K Br K Br K Br K Br K Br K Br K Br K Br K Br K Br K Br K Br Si C Si C Si C Si C Si C Si C Si C Si C Si C Si C Si C Si C Si C Si C Si C Si C Si C Si C Si C Si C Si C Si C Si C Si C Si C Si C Si C Si C Si C Si C Si C Si C Si C Si C Si C Si C Si C Si C Si C Si C Si C Si C Si C Si C Si C Si C Si C Si C Si C Si C Si C Si C Si C Si C Si C Si C Si C Si C Si C Si C Si C Si C Si C Si C Si C Si C Si C Si C Si C Si C Si C Si C Si C Si C Si C Si C Si C Si C Si C Si C Si C Si C Si C Si C Si C Si C Si C Si C Si C Si C Si C Si C Si C Si C Si C Si C Si C Si C Si C Si C Si C Si C Si C Si C Si C Si C Si C Si C", "substrate_atoms": 64, "positions_from_the_learned_potential_A": [[2.31, 3.27, 7.44], [2.33, 13.09, 7.38], [4.63, 0.0, 9.61], [9.25, 3.27, 9.65], [2.31, 3.27, 11.98], [2.31, 0.0, 11.98], [0.0, 0.0, 14.29], [4.63, 3.27, 14.29], [2.31, 3.27, 16.6], [2.31, 0.0, 16.6], [0.0, 0.0, 18.92], [0.0, 3.27, 18.92], [2.52, 3.25, 21.48], [2.34, 0.02, 21.13], [0.73, 12.27, 23.82], [0.53, 2.38, 23.94], [2.31, 9.81, 7.44], [2.33, 6.54, 7.38], [4.63, 6.55, 9.61], [9.25, 9.82, 9.65], [2.31, 9.82, 11.98], [2.31, 6.55, 11.98], [0.0, 6.55, 14.29], [4.63, 9.82, 14.29], [2.31, 9.82, 16.6], [2.31, 6.55, 16.6], [0.0, 6.55, 18.92], [0.0, 9.82, 18.92], [2.31, 9.88, 21.12], [2.14, 6.58, 21.41], [8.6, 6.1, 23.69], [7.89, 9.47, 24.05], [6.94, 3.27, 7.44], [6.95, 13.09, 7.38], [0.01, 0.0, 9.61], [4.63, 3.27, 9.65], [6.94, 3.27, 11.98], [6.94, 0.0, 11.98], [4.63, 0.0, 14.29], [9.26, 3.27, 14.29], [6.94, 3.27, 16.6], [6.94, 0.0, 16.6], [4.63, 0.0, 18.92], [4.63, 3.27, 18.92], [7.06, 3.19, 21.15], [7.05, 13.04, 21.19], [5.68, 0.32, 23.98], [5.7, 3.74, 23.97], [6.94, 9.81, 7.44], [6.95, 6.54, 7.38], [0.01, 6.55, 9.61], [4.63, 9.82, 9.65], [6.94, 9.82, 11.98], [6.94, 6.55, 11.98], [4.63, 6.55, 14.29], [9.26, 9.82, 14.29], [6.94, 9.82, 16.6], [6.94, 6.55, 16.6], [4.63, 6.55, 18.92], [4.63, 9.82, 18.92], [6.89, 9.86, 21.09], [6.77, 6.59, 21.19], [4.38, 7.29, 23.65], [3.73, 10.76, 24.02], [7.28, 4.77, 42.79], [5.99, 3.59, 43.02], [4.92, 3.97, 41.56], [8.55, 4.32, 41.52], [7.49, 4.7, 39.95], [5.95, 3.61, 39.98], [4.92, 3.97, 38.44], [8.52, 4.33, 38.43], [7.49, 4.7, 36.9], [5.95, 3.61, 36.9], [4.92, 3.97, 35.36], [8.52, 4.33, 35.36], [7.49, 4.7, 33.82], [5.95, 3.61, 33.82], [4.92, 3.97, 32.29], [8.52, 4.33, 32.29], [7.49, 4.69, 30.75], [5.95, 3.61, 30.74], [4.91, 3.97, 29.2], [8.52, 4.33, 29.22], [7.49, 4.69, 27.64], [5.95, 3.61, 27.62], [4.77, 4.03, 26.2], [8.55, 4.35, 26.17], [8.31, 7.68, 42.79], [7.02, 6.5, 43.02], [5.95, 6.88, 41.56], [0.32, 7.23, 41.52], [8.52, 7.61, 39.95], [6.97, 6.52, 39.98], [5.95, 6.88, 38.44], [0.3, 7.24, 38.43], [8.52, 7.61, 36.9], [6.98, 6.52, 36.9], [5.95, 6.88, 35.36], [0.29, 7.24, 35.36], [8.52, 7.61, 33.82], [6.98, 6.52, 33.82], [5.95, 6.88, 32.29], [0.29, 7.24, 32.29], [8.52, 7.61, 30.75], [6.99, 6.51, 30.76], [5.95, 6.88, 29.26], [0.29, 7.25, 29.22], [8.51, 7.62, 27.65], [7.01, 6.5, 27.71], [5.73, 6.95, 26.48], [0.35, 7.21, 26.18], [3.16, 6.23, 42.79], [1.88, 5.05, 43.02], [0.81, 5.42, 41.56], [4.43, 5.78, 41.52], [3.37, 6.15, 39.95], [1.83, 5.06, 39.98], [0.81, 5.42, 38.44], [4.41, 5.79, 38.43], [3.38, 6.15, 36.9], [1.84, 5.06, 36.9], [0.81, 5.43, 35.36], [4.41, 5.79, 35.36], [3.38, 6.15, 33.82], [1.84, 5.06, 33.82], [0.81, 5.43, 32.29], [4.41, 5.79, 32.29], [3.38, 6.15, 30.75], [1.84, 5.06, 30.76], [0.8, 5.43, 29.26], [4.41, 5.79, 29.22], [3.38, 6.16, 27.66], [1.88, 5.05, 27.72], [0.6, 5.48, 26.5], [4.42, 5.8, 26.17], [0.08, 10.59, 42.79], [8.05, 9.41, 43.02], [6.98, 9.79, 41.56], [1.35, 10.14, 41.52], [0.29, 10.52, 39.95], [8.0, 9.42, 39.98], [6.98, 9.79, 38.44], [1.32, 10.15, 38.43], [0.29, 10.52, 36.9], [8.01, 9.43, 36.9], [6.98, 9.79, 35.36], [1.32, 10.15, 35.36], [0.29, 10.52, 33.82], [8.01, 9.43, 33.82], [6.98, 9.79, 32.29], [1.32, 10.15, 32.29], [0.29, 10.52, 30.75], [8.01, 9.43, 30.74], [6.97, 9.79, 29.2], [1.32, 10.15, 29.21], [0.29, 10.51, 27.64], [8.02, 9.42, 27.63], [6.85, 9.83, 26.2], [1.35, 10.15, 26.17], [4.19, 9.14, 42.79], [2.9, 7.95, 43.02], [1.83, 8.33, 41.56], [5.46, 8.69, 41.52], [4.4, 9.06, 39.95], [2.86, 7.97, 39.98], [1.84, 8.33, 38.44], [5.44, 8.7, 38.43], [4.41, 9.06, 36.9], [2.86, 7.97, 36.9], [1.84, 8.33, 35.36], [5.44, 8.7, 35.36], [4.41, 9.06, 33.82], [2.86, 7.97, 33.82], [1.84, 8.33, 32.29], [5.44, 8.7, 32.29], [4.41, 9.07, 30.75], [2.87, 7.97, 30.76], [1.83, 8.34, 29.25], [5.43, 8.7, 29.22], [4.42, 9.06, 27.64], [2.89, 7.97, 27.68], [1.61, 8.43, 26.43], [5.48, 8.67, 26.17], [1.11, 0.41, 42.79], [9.07, 12.32, 43.02], [8.0, 12.7, 41.56], [2.38, 13.05, 41.52], [1.32, 0.33, 39.95], [9.03, 12.33, 39.98], [8.01, 12.7, 38.44], [2.35, 13.06, 38.43], [1.32, 0.34, 36.9], [9.04, 12.33, 36.9], [8.01, 12.7, 35.36], [2.35, 13.06, 35.36], [1.32, 0.34, 33.82], [9.04, 12.33, 33.82], [8.01, 12.7, 32.29], [2.35, 13.06, 32.29], [1.32, 0.34, 30.74], [9.04, 12.33, 30.76], [8.0, 12.7, 29.25], [2.34, 13.06, 29.2], [1.32, 0.33, 27.62], [9.06, 12.32, 27.69], [7.77, 12.78, 26.47], [2.37, 13.02, 26.15], [5.22, 12.05, 42.79], [3.93, 10.86, 43.02], [2.86, 11.24, 41.56], [6.49, 11.6, 41.52], [5.43, 11.97, 39.95], [3.89, 10.88, 39.98], [2.87, 11.24, 38.44], [6.47, 11.61, 38.43], [5.43, 11.97, 36.9], [3.89, 10.88, 36.9], [2.86, 11.24, 35.36], [6.46, 11.61, 35.36], [5.43, 11.97, 33.82], [3.89, 10.88, 33.82], [2.86, 11.24, 32.29], [6.46, 11.61, 32.29], [5.43, 11.97, 30.75], [3.89, 10.88, 30.74], [2.86, 11.24, 29.21], [6.46, 11.61, 29.21], [5.43, 11.96, 27.64], [3.91, 10.86, 27.65], [2.75, 11.26, 26.24], [6.49, 11.6, 26.17], [2.14, 3.32, 42.79], [0.85, 2.14, 43.02], [9.03, 2.51, 41.56], [3.4, 2.87, 41.52], [2.35, 3.24, 39.95], [0.8, 2.15, 39.98], [9.04, 2.52, 38.44], [3.38, 2.88, 38.43], [2.35, 3.24, 36.9], [0.81, 2.15, 36.9], [9.03, 2.52, 35.36], [3.38, 2.88, 35.36], [2.35, 3.24, 33.82], [0.81, 2.15, 33.82], [9.03, 2.52, 32.29], [3.38, 2.88, 32.29], [2.35, 3.24, 30.75], [0.81, 2.15, 30.74], [9.03, 2.51, 29.19], [3.37, 2.88, 29.21], [2.35, 3.23, 27.64], [0.81, 2.15, 27.61], [8.9, 2.58, 26.17], [3.4, 2.88, 26.18], [6.25, 1.86, 42.79], [4.96, 0.68, 43.02], [3.89, 1.06, 41.56], [7.52, 1.41, 41.52], [6.46, 1.79, 39.95], [4.92, 0.7, 39.98], [3.89, 1.06, 38.44], [7.5, 1.42, 38.43], [6.46, 1.79, 36.9], [4.92, 0.7, 36.9], [3.89, 1.06, 35.36], [7.49, 1.43, 35.36], [6.46, 1.79, 33.82], [4.92, 0.7, 33.82], [3.89, 1.06, 32.29], [7.49, 1.43, 32.29], [6.47, 1.79, 30.74], [4.93, 0.69, 30.75], [3.89, 1.06, 29.24], [7.48, 1.43, 29.2], [6.46, 1.8, 27.62], [4.94, 0.69, 27.66], [3.62, 1.15, 26.44], [7.52, 1.41, 26.15]], "relaxed_positions_A": [[2.31, 3.27, 7.44], [2.33, 13.09, 7.38], [4.63, 0.0, 9.61], [9.25, 3.27, 9.65], [2.31, 3.27, 11.98], [2.31, 0.0, 11.98], [0.0, 0.0, 14.29], [4.63, 3.27, 14.29], [2.31, 3.27, 16.6], [2.31, 0.0, 16.6], [0.0, 0.0, 18.92], [0.0, 3.27, 18.92], [2.65, 3.26, 21.64], [2.34, 0.04, 21.12], [0.72, 12.27, 23.83], [0.44, 2.4, 23.85], [2.31, 9.81, 7.44], [2.33, 6.54, 7.38], [4.63, 6.55, 9.61], [9.25, 9.82, 9.65], [2.31, 9.82, 11.98], [2.31, 6.55, 11.98], [0.0, 6.55, 14.29], [4.63, 9.82, 14.29], [2.31, 9.82, 16.6], [2.31, 6.55, 16.6], [0.0, 6.55, 18.92], [0.0, 9.82, 18.92], [2.28, 9.88, 21.15], [2.13, 6.59, 21.4], [8.53, 6.1, 23.7], [7.9, 9.45, 24.01], [6.94, 3.27, 7.44], [6.95, 13.09, 7.38], [0.01, 0.0, 9.61], [4.63, 3.27, 9.65], [6.94, 3.27, 11.98], [6.94, 0.0, 11.98], [4.63, 0.0, 14.29], [9.26, 3.27, 14.29], [6.94, 3.27, 16.6], [6.94, 0.0, 16.6], [4.63, 0.0, 18.92], [4.63, 3.27, 18.92], [7.13, 3.19, 21.19], [7.04, 13.04, 21.18], [5.64, 0.33, 23.97], [5.63, 3.76, 23.89], [6.94, 9.81, 7.44], [6.95, 6.54, 7.38], [0.01, 6.55, 9.61], [4.63, 9.82, 9.65], [6.94, 9.82, 11.98], [6.94, 6.55, 11.98], [4.63, 6.55, 14.29], [9.26, 9.82, 14.29], [6.94, 9.82, 16.6], [6.94, 6.55, 16.6], [4.63, 6.55, 18.92], [4.63, 9.82, 18.92], [6.87, 9.86, 21.11], [6.78, 6.6, 21.15], [4.34, 7.33, 23.65], [3.72, 10.75, 23.94], [7.28, 4.77, 42.79], [5.99, 3.59, 43.03], [4.92, 3.96, 41.56], [8.55, 4.32, 41.53], [7.49, 4.69, 39.96], [5.95, 3.6, 39.98], [4.93, 3.97, 38.44], [8.53, 4.33, 38.44], [7.5, 4.69, 36.91], [5.96, 3.6, 36.91], [4.93, 3.97, 35.37], [8.53, 4.33, 35.37], [7.5, 4.69, 33.83], [5.96, 3.6, 33.83], [4.93, 3.97, 32.29], [8.53, 4.33, 32.29], [7.5, 4.69, 30.75], [5.95, 3.6, 30.74], [4.92, 3.97, 29.2], [8.52, 4.33, 29.22], [7.5, 4.69, 27.63], [5.97, 3.61, 27.62], [4.78, 4.02, 26.21], [8.56, 4.36, 26.16], [8.31, 7.68, 42.79], [7.02, 6.5, 43.03], [5.95, 6.87, 41.56], [0.32, 7.23, 41.53], [8.52, 7.6, 39.96], [6.98, 6.51, 39.98], [5.96, 6.87, 38.44], [0.3, 7.24, 38.44], [8.53, 7.6, 36.91], [6.98, 6.51, 36.91], [5.95, 6.88, 35.37], [0.3, 7.24, 35.37], [8.53, 7.6, 33.83], [6.98, 6.51, 33.83], [5.95, 6.88, 32.29], [0.3, 7.24, 32.29], [8.53, 7.61, 30.76], [6.99, 6.51, 30.76], [5.95, 6.88, 29.25], [0.29, 7.24, 29.22], [8.52, 7.61, 27.64], [7.02, 6.5, 27.7], [5.75, 6.95, 26.47], [0.35, 7.21, 26.17], [3.17, 6.22, 42.79], [1.88, 5.04, 43.03], [0.81, 5.42, 41.56], [4.44, 5.77, 41.53], [3.38, 6.15, 39.96], [1.84, 5.06, 39.98], [0.81, 5.42, 38.44], [4.42, 5.78, 38.44], [3.38, 6.15, 36.91], [1.84, 5.06, 36.91], [0.81, 5.42, 35.37], [4.41, 5.78, 35.37], [3.38, 6.15, 33.83], [1.84, 5.06, 33.83], [0.81, 5.42, 32.29], [4.41, 5.78, 32.29], [3.39, 6.15, 30.75], [1.85, 5.06, 30.76], [0.8, 5.42, 29.26], [4.41, 5.79, 29.22], [3.39, 6.15, 27.65], [1.89, 5.04, 27.71], [0.63, 5.47, 26.48], [4.42, 5.8, 26.15], [0.08, 10.59, 42.79], [8.05, 9.4, 43.03], [6.98, 9.78, 41.56], [1.35, 10.14, 41.53], [0.29, 10.51, 39.96], [8.01, 9.42, 39.98], [6.98, 9.78, 38.44], [1.33, 10.15, 38.44], [0.3, 10.51, 36.91], [8.01, 9.42, 36.91], [6.98, 9.78, 35.37], [1.33, 10.15, 35.37], [0.3, 10.51, 33.83], [8.01, 9.42, 33.83], [6.98, 9.78, 32.29], [1.33, 10.15, 32.29], [0.3, 10.51, 30.75], [8.01, 9.42, 30.75], [6.98, 9.79, 29.2], [1.32, 10.15, 29.21], [0.3, 10.51, 27.63], [8.02, 9.42, 27.63], [6.86, 9.83, 26.21], [1.36, 10.15, 26.16], [4.2, 9.13, 42.79], [2.91, 7.95, 43.03], [1.84, 8.33, 41.56], [5.47, 8.68, 41.53], [4.41, 9.06, 39.96], [2.86, 7.97, 39.98], [1.84, 8.33, 38.44], [5.44, 8.69, 38.44], [4.41, 9.06, 36.91], [2.87, 7.97, 36.91], [1.84, 8.33, 35.37], [5.44, 8.69, 35.37], [4.41, 9.06, 33.83], [2.87, 7.97, 33.83], [1.84, 8.33, 32.29], [5.44, 8.69, 32.29], [4.42, 9.06, 30.75], [2.88, 7.96, 30.76], [1.83, 8.34, 29.24], [5.44, 8.7, 29.22], [4.43, 9.05, 27.63], [2.9, 7.96, 27.68], [1.64, 8.42, 26.41], [5.47, 8.66, 26.15], [1.11, 0.4, 42.79], [9.08, 12.31, 43.03], [8.01, 12.69, 41.56], [2.38, 13.05, 41.53], [1.32, 0.33, 39.96], [9.04, 12.33, 39.98], [8.01, 12.69, 38.44], [2.36, 13.06, 38.44], [1.33, 0.33, 36.91], [9.04, 12.33, 36.91], [8.01, 12.69, 35.37], [2.36, 13.06, 35.37], [1.33, 0.33, 33.83], [9.04, 12.33, 33.83], [8.01, 12.69, 32.29], [2.36, 13.06, 32.29], [1.33, 0.33, 30.75], [9.04, 12.33, 30.76], [8.0, 12.7, 29.24], [2.35, 13.06, 29.21], [1.33, 0.33, 27.62], [9.07, 12.32, 27.68], [7.79, 12.77, 26.45], [2.38, 13.02, 26.13], [5.23, 12.04, 42.79], [3.94, 10.86, 43.03], [2.87, 11.24, 41.56], [6.49, 11.59, 41.53], [5.44, 11.97, 39.96], [3.89, 10.88, 39.98], [2.87, 11.24, 38.44], [6.47, 11.6, 38.44], [5.44, 11.97, 36.91], [3.9, 10.88, 36.91], [2.87, 11.24, 35.37], [6.47, 11.6, 35.37], [5.44, 11.97, 33.83], [3.9, 10.88, 33.83], [2.87, 11.24, 32.29], [6.47, 11.6, 32.29], [5.44, 11.96, 30.75], [3.9, 10.88, 30.75], [2.87, 11.24, 29.21], [6.46, 11.6, 29.21], [5.44, 11.96, 27.63], [3.93, 10.86, 27.65], [2.77, 11.26, 26.25], [6.49, 11.6, 26.15], [2.14, 3.31, 42.79], [0.85, 2.13, 43.03], [9.04, 2.51, 41.56], [3.41, 2.86, 41.53], [2.35, 3.24, 39.96], [0.81, 2.15, 39.98], [9.04, 2.51, 38.44], [3.39, 2.87, 38.44], [2.35, 3.24, 36.91], [0.81, 2.15, 36.91], [9.04, 2.51, 35.37], [3.38, 2.88, 35.37], [2.35, 3.24, 33.83], [0.81, 2.15, 33.83], [9.04, 2.51, 32.29], [3.38, 2.88, 32.29], [2.36, 3.23, 30.75], [0.81, 2.15, 30.74], [9.04, 2.51, 29.19], [3.38, 2.88, 29.21], [2.35, 3.23, 27.63], [0.82, 2.14, 27.61], [8.9, 2.58, 26.18], [3.39, 2.88, 26.16], [6.25, 1.86, 42.79], [4.97, 0.68, 43.03], [3.9, 1.06, 41.56], [7.52, 1.41, 41.53], [6.46, 1.78, 39.96], [4.92, 0.69, 39.98], [3.9, 1.06, 38.44], [7.5, 1.42, 38.44], [6.47, 1.79, 36.91], [4.93, 0.69, 36.91], [3.9, 1.06, 35.37], [7.5, 1.42, 35.37], [6.47, 1.79, 33.83], [4.93, 0.69, 33.83], [3.9, 1.06, 32.29], [7.5, 1.42, 32.29], [6.47, 1.79, 30.75], [4.93, 0.69, 30.75], [3.89, 1.06, 29.23], [7.48, 1.43, 29.2], [6.47, 1.79, 27.61], [4.94, 0.69, 27.66], [3.64, 1.15, 26.42], [7.51, 1.41, 26.13]], "largest_force_eV_per_A": 0.024}, "notes_on_the_results": {"warnings": ["The joined cell has rearranged, moving an atom of Br in KBr by 1.5 Å, and another search could end elsewhere."]}, "run_times": ["structure search with the learned potential PET-MAD and D3 (280 atoms): 955 s on 16 vCPUs (AMD EPYC).", "r²SCAN+rVV10 potentials and edges of a bulk crystal in our DFT code, 2 runs (2 atoms): 4 to 6 s each on 16 vCPUs (AMD EPYC, Intel Xeon).", "HSE06 band edges of a bulk crystal in our DFT code, 2 runs (2 atoms): 8 to 13 s each on 16 vCPUs (Intel Xeon).", "r²SCAN+rVV10 relaxation of a slab in our DFT code, 3 runs (64 to 280 atoms): 40 to 733 s each on 16 vCPUs (AMD EPYC, Intel Xeon).", "r²SCAN+rVV10 single point of a slab in our DFT code, 3 runs (64 to 280 atoms): 23 to 198 s each on 16 vCPUs (AMD EPYC, Intel Xeon)."]}